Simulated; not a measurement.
{"material": "Pm-3m ScPt₃(110) on Pbam Pb₃O₄(100)", "family": "metals on semiconductors and insulators", "design": {"substrate": "Pb3O4", "film": "ScPt3", "fit": 1}, "method": "One abrupt interface between two stoichiometric slabs in vacuum, at 0 K, with the film strained to the substrate. Indices are on the axes of each space group's standard setting. Each crystal was relaxed beforehand in r²SCAN+rVV10 in VASP. The learned potential PET-MAD ranked its faces and endings, and with D3 chose the arrangement, and but for magnetic metals and some other magnets set the film's thinning and inner displacements and each slab's far face, which DFT holds as they are. r²SCAN+rVV10 in our DFT code (PAW, 480 eV, dipole correction) relaxed up to 6 Å on each side of the interface, and the same atoms of each slab alone, for up to three pairs of endings. The values are those of the pair with the highest work of separation less the cost of its two cuts, which is the potential's less what the bare slabs gain in DFT. Band edges are those of the unstrained bulk crystals in HSE06, plus any spin–orbit shift from r²SCAN in VASP, lined up by the atoms' potentials in each slab's middle, and followed to the interface along any field there.", "check_against_measurements": {"summary": "The barriers were compared with published measurements on 249 pairs, whatever face was measured and with a pair's two barriers related by its measured gap, and were 0.45 eV off for electrons and 0.53 for holes (root mean square), with the largest misses on wide gaps. Their differences between two substrates under one metal beat predicting none, though for electrons only narrowly without the gaps of over 5 eV, but those between two metals on one substrate didn't: they were 0.44 eV off against 0.38, though 70% of those measured at 0.2 eV or more had the right sign. The works were compared with those of 62 pairs, mostly from liquid drops on ceramics or glass and then raised by 28% (the median by which the solid metals' calculated surface energies exceed their liquids' measured surface tensions), and were 0.76 J/m² too high on average, most of all on nitrides, SiC and diamond, and their differences were worse than predicting none (1.04 against 0.54 J/m²). The dipole is unchecked. Where two metals' barriers were calculated to differ by 0.65 eV or more, the measured difference was typically a third of that, so a ranking of metals is the calculation's, and may not hold in real contacts. The 25 electron barriers that were calculated at 0.6 eV or less, with 1.5 eV or more for holes, were 0.5 eV too low on average. About a fifth of the library was added after this comparison: most of its magnets, ordered alloys and semimetals, every crystal of over 24 atoms, and those with Pr, Nd or a noble gas. Eleven electron barriers with those metals, seven of them Cr's, were then 0.77 eV off, or 0.43 without Cr on BN, which was 2.2 eV too low. Three more were stopped unfinished.", "properties": {"electron barrier": {"bar": "missed, with an error in a change of substrate of 0.63 eV, against a bar of 0.40 and 1.31 for predicting no change", "least_change_taken_as_resolved": "0.65 eV"}, "hole barrier": {"bar": "missed, with an error in a change of substrate of 0.80 eV, against a bar of 0.40 and 1.71 for predicting no change", "least_change_taken_as_resolved": "0.8 eV"}}, "failed": {"a barrier's change between two metals on one substrate": "an error of 0.44 eV, against a bar of 0.40 and 0.38 for predicting no change", "work of separation": "an error in a change of 1.04 J/m², against a bar of 0.45 and 0.54 for predicting no change"}}, "known_limit": "Against measurements of liquid metals on crystals with a gap, this method's works of separation did worse than predicting no change. They are those of ideal, clean faces, and can be many times the measured ones, above all on diamond, SiC and nitrides.", "warnings": ["Nothing tests how far the two crystals would react in time, or whether this interface could be grown. Other faces, endings or oxygen contents can give very different values."], "caution": "Some of these results are doubtful; see the notes after them.", "substrate": {"formula": "Pb3O4", "space_group": "Pbam", "lattice_lengths_A": [6.808, 9.883, 3.439], "face": "(100)", "cells_in_the_ending": 1, "outer_planes_before_relaxing": "O₂, Pb₃ at 1.1 Å, O₂ at 2.2 Å", "on_the_relaxed_bare_face": "each element's outermost atom lies at a depth of 0.0 Å for O and 0.9 Å for Pb", "hse06_gap_eV": 1.74, "r2scan_rvv10_gap_without_spin_orbit_coupling_eV": 1.23, "spin_orbit_coupling_included": true, "bare_ionisation_energy_eV": 6.45, "bare_electron_affinity_eV": 4.7}, "film": {"formula": "ScPt3", "space_group": "Pm-3m", "lattice_lengths_A": [3.973, 3.973, 3.973], "face": "(110)", "cells_in_the_ending": 1, "outer_planes_before_relaxing": "ScPt, Pt₂ at 1.4 Å, ScPt at 2.8 Å", "on_the_relaxed_bare_face": "each element's outermost atom lies at a depth of 0.0 Å for Sc and 0.1 Å for Pt", "note": "The lattice lengths are the unstrained crystal's, and the bare levels the strained film's.", "bare_work_function_eV": 3.76}, "fit": "3 cells of ScPt₃(110) on 2 of Pb₃O₄(100), with [1-11] along [001], in 68.0 Å² and 158 atoms; the film is strained by +1.6% and −0.1% in the plane and −0.3% along its normal", "values": {"electron_barrier_eV": 0.2, "hole_barrier_eV": 1.54, "work_of_separation_J_per_m2": 2.14, "shortest_distance_across_A": 1.94, "interface_dipole_eV": -1.14}, "standard_errors": {"electron_barrier_eV": 0.2, "hole_barrier_eV": 0.2, "interface_dipole_eV": 0.2}, "definitions": {"electron_barrier_eV": "The substrate's conduction edge less the Fermi level.", "hole_barrier_eV": "The Fermi level less the substrate's valence edge.", "work_of_separation_J_per_m2": "The energy to part the interface into two relaxed slabs, with the film still strained.", "shortest_distance_across_A": "The shortest distance between an atom of the substrate and one of the film.", "interface_dipole_eV": "How far joining raises the film's levels against the substrate's, from where a common vacuum level puts them.", "standard_errors": "Rough allowances for tied endings, a field in a slab, charge in r²SCAN's bands or a semimetal's gap on the k-mesh. They aren't statistical, and leave out the method's own error."}, "search": ["the learned potential PET-MAD, with D3's dispersion, relaxed 32 placings of 2 pairs of endings, and has a work of separation of 2.41 J/m² for this one", "Pb₃O₄ ends, before relaxing and in one cell of its face, in O₂, Pb₃ at 1.1 Å, O₂ at 2.2 Å", "ScPt₃ ends, before relaxing and in one cell of its face, in ScPt, Pt₂ at 1.4 Å, ScPt at 2.8 Å"], "other_endings": ["in the same DFT with ScPt₃ ending in Pt₂, ScPt at 1.4 Å, Pt₂ at 2.8 Å, which ranks 0.66 J/m² behind: electron barrier 0.25 eV, hole barrier 1.49 eV, dipole −0.14 eV and work of separation 1.48 J/m², with a bare work function of 4.82 eV for ScPt₃ and Pt–O nearest across (its joined cell's furthest atom, of Pb, moved 0.38 Å)"], "bonding": "shortest distance across 1.94 Å (Sc–O, the film's atom first); contacts within 1.17 times their covalent radii and 0.7 Å of both atoms' shortest: Sc–O 8.8 per nm² at 1.94–2.04 Å, Pt–O 2.9 per nm² at 2.06–2.21 Å, Pt–Pb 2.9 per nm² at 2.80–2.81 Å", "structure": {"cell_A": [[6.878, 0.0, 0.0], [0.0, 9.883, 0.0], [0.0, 0.0, 50.4]], "symbols": "O O Pb Pb Pb O O O O Pb Pb Pb O O O O Pb Pb Pb O O O O Pb Pb Pb O O O O Pb Pb Pb O O O O Pb Pb Pb O O O O Pb Pb Pb O O O O Pb Pb Pb O O O O Pb Pb Pb O O O O Pb Pb Pb O O O O Pb Pb Pb O O O O Pb Pb Pb O O O O Pb Pb Pb O O O O Pb Pb Pb O O Pt Pt Sc Pt Pt Pt Sc Pt Pt Pt Sc Pt Pt Pt Sc Pt Pt Pt Sc Pt Pt Pt Sc Pt Pt Pt Sc Pt Pt Pt Sc Pt Pt Pt Sc Pt Pt Pt Sc Pt Pt Pt Sc Pt Pt Pt Sc Pt Pt Pt Sc Pt Pt Pt Sc Pt Pt Pt Sc Pt", "substrate_atoms": 98, "positions_from_the_learned_potential_A": [[1.72, 1.01, 6.59], [0.0, 8.01, 6.62], [1.72, 3.1, 7.64], [0.0, 0.05, 7.51], [1.72, 6.94, 7.6], [0.0, 1.98, 8.64], [1.72, 8.99, 8.69], [1.72, 4.05, 9.89], [6.88, 6.85, 9.97], [1.72, 1.83, 10.97], [0.0, 4.95, 11.0], [1.72, 8.05, 11.0], [0.0, 3.03, 12.0], [1.72, 5.83, 12.1], [1.72, 0.89, 13.29], [0.0, 7.97, 13.39], [1.72, 3.09, 14.34], [0.0, 0.0, 14.4], [1.72, 6.79, 14.45], [0.0, 1.91, 15.41], [1.72, 8.99, 15.5], [1.72, 4.05, 16.69], [0.0, 6.85, 16.79], [1.72, 1.85, 17.75], [0.0, 4.94, 17.8], [1.72, 8.04, 17.85], [0.0, 3.03, 18.81], [1.72, 5.83, 18.91], [1.72, 0.89, 20.1], [0.0, 7.97, 20.19], [1.72, 3.09, 21.15], [0.0, 0.0, 21.2], [1.72, 6.79, 21.26], [0.0, 1.91, 22.21], [1.72, 8.99, 22.31], [1.72, 4.05, 23.5], [0.0, 6.85, 23.6], [1.7, 1.77, 24.27], [6.86, 4.91, 24.54], [1.72, 8.0, 24.68], [0.06, 3.05, 25.64], [1.74, 5.77, 25.68], [1.74, 0.95, 26.78], [0.07, 7.76, 27.11], [1.68, 3.05, 27.38], [0.23, 9.81, 28.15], [1.77, 6.52, 28.0], [6.79, 1.92, 30.14], [2.47, 7.55, 30.08], [5.16, 1.01, 6.59], [3.44, 8.01, 6.62], [5.16, 3.1, 7.64], [3.44, 0.05, 7.51], [5.16, 6.94, 7.6], [3.44, 1.98, 8.64], [5.16, 8.99, 8.69], [5.16, 4.05, 9.89], [3.44, 6.85, 9.97], [5.16, 1.83, 10.97], [3.44, 4.95, 11.0], [5.16, 8.05, 11.0], [3.44, 3.03, 12.0], [5.16, 5.83, 12.1], [5.16, 0.89, 13.29], [3.44, 7.97, 13.39], [5.16, 3.09, 14.34], [3.44, 0.0, 14.4], [5.16, 6.79, 14.45], [3.44, 1.91, 15.41], [5.16, 8.99, 15.5], [5.16, 4.05, 16.69], [3.44, 6.85, 16.79], [5.16, 1.85, 17.75], [3.44, 4.94, 17.8], [5.16, 8.04, 17.85], [3.44, 3.03, 18.81], [5.16, 5.83, 18.91], [5.16, 0.89, 20.1], [3.44, 7.97, 20.19], [5.16, 3.09, 21.15], [3.44, 0.0, 21.2], [5.16, 6.79, 21.26], [3.44, 1.91, 22.21], [5.16, 8.99, 22.31], [5.16, 4.05, 23.5], [3.44, 6.85, 23.6], [5.12, 1.74, 25.21], [3.46, 4.91, 24.55], [5.15, 8.08, 24.53], [3.34, 3.1, 25.75], [5.16, 5.81, 25.72], [5.28, 0.79, 27.24], [3.46, 7.87, 27.25], [4.99, 3.45, 29.68], [3.52, 0.0, 28.4], [5.21, 6.57, 27.81], [2.66, 3.08, 29.97], [5.18, 8.81, 29.98], [3.7, 9.33, 43.81], [1.36, 1.13, 43.81], [5.97, 0.29, 42.58], [1.39, 8.53, 42.51], [1.39, 1.11, 41.11], [3.68, 9.35, 41.11], [1.39, 8.52, 39.75], [5.97, 0.29, 39.75], [3.68, 9.34, 38.37], [1.39, 1.11, 38.37], [5.97, 0.28, 36.97], [1.39, 8.52, 36.97], [1.37, 1.12, 35.63], [3.69, 9.33, 35.63], [1.44, 8.47, 34.25], [5.95, 0.3, 34.21], [3.74, 9.43, 32.85], [1.33, 0.99, 32.87], [6.02, 0.32, 31.14], [1.44, 8.52, 31.55], [6.0, 2.74, 43.81], [3.66, 4.42, 43.81], [1.39, 3.58, 42.58], [3.68, 1.94, 42.51], [3.68, 4.4, 41.11], [5.97, 2.76, 41.11], [3.68, 1.93, 39.75], [1.39, 3.58, 39.75], [5.97, 2.76, 38.37], [3.68, 4.4, 38.37], [1.39, 3.58, 36.97], [3.68, 1.93, 36.97], [3.66, 4.41, 35.6], [5.98, 2.76, 35.62], [3.64, 1.99, 34.22], [1.37, 3.56, 34.08], [5.86, 2.75, 32.86], [3.67, 4.45, 32.75], [1.12, 3.17, 31.13], [3.59, 1.8, 31.5], [1.41, 6.04, 43.81], [5.95, 7.72, 43.81], [3.68, 6.88, 42.58], [5.97, 5.23, 42.51], [5.98, 7.7, 41.11], [1.38, 6.05, 41.11], [5.97, 5.23, 39.75], [3.68, 6.88, 39.75], [1.39, 6.05, 38.37], [5.97, 7.7, 38.37], [3.68, 6.87, 36.97], [5.97, 5.23, 36.97], [5.96, 7.7, 35.63], [1.41, 6.04, 35.6], [5.97, 5.22, 34.21], [3.72, 6.88, 34.09], [1.4, 6.01, 32.78], [6.1, 7.75, 32.87], [4.16, 7.43, 30.99], [5.99, 5.28, 31.57]], "relaxed_positions_A": [[1.72, 1.01, 6.59], [0.0, 8.01, 6.62], [1.72, 3.1, 7.64], [0.0, 0.05, 7.51], [1.72, 6.94, 7.6], [0.0, 1.98, 8.64], [1.72, 8.99, 8.69], [1.72, 4.05, 9.89], [6.88, 6.85, 9.97], [1.72, 1.83, 10.97], [0.0, 4.95, 11.0], [1.72, 8.05, 11.0], [0.0, 3.03, 12.0], [1.72, 5.83, 12.1], [1.72, 0.89, 13.29], [0.0, 7.97, 13.39], [1.72, 3.09, 14.34], [0.0, 0.0, 14.4], [1.72, 6.79, 14.45], [0.0, 1.91, 15.41], [1.72, 8.99, 15.5], [1.72, 4.05, 16.69], [0.0, 6.85, 16.79], [1.72, 1.85, 17.75], [0.0, 4.94, 17.8], [1.72, 8.04, 17.85], [0.0, 3.03, 18.81], [1.72, 5.83, 18.91], [1.72, 0.89, 20.1], [0.0, 7.97, 20.19], [1.72, 3.09, 21.15], [0.0, 0.0, 21.2], [1.72, 6.79, 21.26], [0.0, 1.91, 22.21], [1.72, 8.99, 22.31], [1.72, 4.05, 23.5], [0.0, 6.85, 23.6], [1.7, 1.76, 24.36], [6.86, 4.91, 24.55], [1.72, 7.97, 24.77], [0.06, 3.06, 25.64], [1.74, 5.78, 25.67], [1.74, 0.98, 26.72], [0.09, 7.73, 27.13], [1.68, 3.06, 27.43], [0.24, 9.82, 28.15], [1.79, 6.52, 28.07], [6.75, 1.9, 30.07], [2.52, 7.66, 30.0], [5.16, 1.01, 6.59], [3.44, 8.01, 6.62], [5.16, 3.1, 7.64], [3.44, 0.05, 7.51], [5.16, 6.94, 7.6], [3.44, 1.98, 8.64], [5.16, 8.99, 8.69], [5.16, 4.05, 9.89], [3.44, 6.85, 9.97], [5.16, 1.83, 10.97], [3.44, 4.95, 11.0], [5.16, 8.05, 11.0], [3.44, 3.03, 12.0], [5.16, 5.83, 12.1], [5.16, 0.89, 13.29], [3.44, 7.97, 13.39], [5.16, 3.09, 14.34], [3.44, 0.0, 14.4], [5.16, 6.79, 14.45], [3.44, 1.91, 15.41], [5.16, 8.99, 15.5], [5.16, 4.05, 16.69], [3.44, 6.85, 16.79], [5.16, 1.85, 17.75], [3.44, 4.94, 17.8], [5.16, 8.04, 17.85], [3.44, 3.03, 18.81], [5.16, 5.83, 18.91], [5.16, 0.89, 20.1], [3.44, 7.97, 20.19], [5.16, 3.09, 21.15], [3.44, 0.0, 21.2], [5.16, 6.79, 21.26], [3.44, 1.91, 22.21], [5.16, 8.99, 22.31], [5.16, 4.05, 23.5], [3.44, 6.85, 23.6], [5.12, 1.74, 25.2], [3.46, 4.91, 24.55], [5.15, 8.05, 24.57], [3.33, 3.11, 25.75], [5.16, 5.82, 25.71], [5.29, 0.74, 27.2], [3.45, 7.86, 27.2], [4.96, 3.49, 29.65], [3.53, -0.02, 28.4], [5.21, 6.59, 27.84], [2.6, 3.03, 29.89], [5.2, 8.82, 29.93], [3.71, 9.34, 43.8], [1.37, 1.13, 43.8], [5.98, 0.29, 42.58], [1.39, 8.53, 42.51], [1.39, 1.11, 41.1], [3.68, 9.35, 41.1], [1.39, 8.52, 39.74], [5.97, 0.29, 39.74], [3.68, 9.35, 38.36], [1.39, 1.11, 38.36], [5.97, 0.29, 36.96], [1.39, 8.52, 36.96], [1.37, 1.13, 35.6], [3.7, 9.32, 35.61], [1.45, 8.48, 34.23], [5.96, 0.3, 34.19], [3.74, 9.45, 32.83], [1.33, 0.99, 32.83], [6.0, 0.35, 31.15], [1.42, 8.54, 31.5], [6.0, 2.75, 43.8], [3.66, 4.43, 43.8], [1.39, 3.59, 42.58], [3.68, 1.94, 42.51], [3.69, 4.41, 41.1], [5.97, 2.76, 41.1], [3.68, 1.94, 39.74], [1.39, 3.58, 39.74], [5.97, 2.76, 38.36], [3.68, 4.41, 38.36], [1.39, 3.58, 36.96], [3.68, 1.94, 36.96], [3.66, 4.43, 35.57], [5.98, 2.76, 35.6], [3.64, 1.98, 34.21], [1.38, 3.56, 34.07], [5.87, 2.75, 32.85], [3.66, 4.44, 32.72], [1.09, 3.14, 31.1], [3.59, 1.85, 31.47], [1.42, 6.04, 43.8], [5.95, 7.72, 43.8], [3.68, 6.88, 42.58], [5.98, 5.24, 42.51], [5.98, 7.7, 41.1], [1.39, 6.06, 41.1], [5.98, 5.23, 39.74], [3.68, 6.88, 39.74], [1.39, 6.05, 38.36], [5.97, 7.7, 38.36], [3.68, 6.88, 36.96], [5.97, 5.23, 36.96], [5.97, 7.71, 35.6], [1.41, 6.03, 35.57], [5.97, 5.23, 34.21], [3.71, 6.9, 34.06], [1.4, 6.01, 32.74], [6.1, 7.74, 32.85], [4.19, 7.47, 30.99], [5.99, 5.28, 31.54]], "largest_force_eV_per_A": 0.025}, "notes_on_the_results": {"warnings": ["The Fermi level has reached r²SCAN's own conduction band, whose carriers hold it back, so the barriers are less sure. The edges are read just behind the relaxed atoms.", "The joined cell has rearranged, moving an atom of O in Pb₃O₄ by 1.8 Å, and another search could end elsewhere.", "The crystals have begun to react or mix, and the values include that. These atoms have lost at least half of their shortest bonds to their own crystal, and are bonded to the other: 1 O of Pb₃O₄ (from Pb to Sc)."]}, "run_times": ["structure search with the learned potential PET-MAD and D3 (158 atoms): 472 s on 16 vCPUs (AMD EPYC).", "r²SCAN+rVV10 potentials and edges of a bulk crystal in our DFT code (14 atoms): 8 s on 16 vCPUs (AMD EPYC).", "HSE06 band edges of a bulk crystal in our DFT code (14 atoms): 11 s on 16 vCPUs (Intel Xeon).", "r²SCAN+rVV10 relaxation of a slab in our DFT code, 5 runs (60 to 158 atoms): 88 to 550 s each on 16 vCPUs (Intel Xeon).", "r²SCAN+rVV10 single point of a slab in our DFT code, 2 runs (158 atoms): 285 to 555 s each on 60 vCPUs (AMD EPYC, Intel Xeon).", "r²SCAN+rVV10 single point of a slab in our DFT code, 3 runs (60 to 98 atoms): 153 to 305 s each on 16 vCPUs (Intel Xeon)."]}